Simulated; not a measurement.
{"reaction": "Ga(CH3)3 + SiHCl3 → Ga(SiCl3)(CH3)2 + CH4", "what": "Silylation in the gas: the SiCl3 of SiHCl3 takes the place of CH3 on Ga, and that leaves with its H.", "about": "One reaction of two uncharged molecules in the gas. The first is a precursor for atomic layer or chemical vapour deposition, a fragment of one or the product of its earlier exchanges, and the other a co-reactant, etchant, by-product or radical that it may meet. Such reactions run where doses overlap, and are only analogues of those on a surface. The reaction was listed by rule, so the same pair may react faster in another way, and its molecules may never have been made. Each is taken as a monomer, though some, such as BH3 and many of Al's, dimerise. Formulas show which atoms are joined, and no multiple bonds.", "method": {"program": "PySCF 2.15.1, in Gaussian basis sets with density fitting. Elements beyond Kr have scalar-relativistic core potentials, and lighter ones no relativity.", "search": "The learned potential OrbMol-v2 searched each molecule's shapes, conformers and spins. It sought the path from random guesses with the bonds half made, and by drawing the free molecules together, and followed each saddle down on both sides. Isomers of one complex are taken to interconvert freely.", "structures": "The lowest few forms of each molecule and the lowest path's saddles were relaxed in ωB97X-D3(BJ), in def2-TZVP with def2-SVP on C and H. So were that path's intermediates, and the reactants' complex and the deepest one where the potential binds them by over 34 kJ/mol, in one whole spin. That functional also gave the harmonic vibrations (by finite differences), the dipoles, the Mayer bond orders and the Hirshfeld charges, whose free atoms are spherical, spin-restricted Hartree–Fock ones.", "energies": "Single points on those structures in def2-TZVPD, with no counterpoise correction. ωB97M-V is the main method, and each molecule has the spin that is lowest in it. Open shells are unrestricted, and so is a singlet saddle, pair's complex or molecule with a partly filled d shell, where ωB97X-D3(BJ) finds that lower. Those states were tested for stability only in that functional, from which the others start. The d⁰ molecules of Cr, Ru and Os were tested too, unless a doubt says otherwise, but are taken as open shells only where all four functionals prefer that by 8 kJ/mol or more, since exact exchange favours it. Other singlet molecules are restricted and untested. r²SCAN has no exact exchange, and usually puts barriers too low. Spin–orbit coupling is left out, but for the levels of free O, OH and halogen atoms, which are from separate first-order PBE0 runs in our DFT code.", "CCSD(T)": "On restricted Hartree–Fock orbitals with a frozen core, in def2-TZVPP, plus MP2's change on going to def2-QZVPP. It isn't extrapolated to a complete basis. Transition metals' outer s and p shells, and the d shells of Ga to Br and In to I, are correlated in these valence bases with no counterpoise correction, which overbinds their saddles and complexes (by up to 26 kJ/mol, or 39%, in a few tests in MP2).", "thermal_terms": "Ideal gases at 1 bar, of rigid rotors with unscaled harmonic vibrations, each in one conformer. The entropy of modes under about 100 cm⁻¹ is damped by Grimme's formula. All the methods share these terms.", "rates": "Transition-state theory from the free reactants over each saddle, with Eckart's tunnelling. That is in series with their meeting, as hard spheres 5 Å across, and with the products' parting, by detailed balance with such a meeting (or for a single product, with its falling apart at kT/h). They're forward rates, in the limit of high pressure, with any complex in a steady state. An error of 10 kJ/mol changes one eightfold at 300 °C. The shared entropies' error can be tenfold too, and isn't in the spread."}, "known_errors": ["Against measurements on small molecules, ωB97M-V missed three of our five marks. Its reaction enthalpies are off by 7 kJ/mol on average (8%) in 27 cases with no transition metal, which passed, and by 20 (24%) in 14 with one, which missed. Its 16 rates of abstraction are off threefold on average, which passed. Its 12 other rates are off twentyfold, and their changes between like cases by 106%, which missed. The worst are its only two of transition metals: Ti(NMe2)4 with NH3 is ten million times too slow, for no known reason, and Fe(CO)4 with H2, which changes spin, 20,000 times too fast. Its 20 activation energies are off by 7 kJ/mol (42%), which missed. In that order CCSD(T), which lacks that Ti case, is off by 6%, 16%, elevenfold, eightfold and 21%. Four more cases have no calculated rate. Nearly all the rates are of silanes and germanes, and none is of Mo, W, Ru, Rh or Ir, nor of an exchange between centres, a silylation, an addition to an oxo or a transfer of O.", "In 47 random cases with a rate, most of them small, a separate search from other random starts gave one over ten times higher in 1 (2%), by 300,000 times, and over ten times lower in 2.", "DFT refines only the potential's lowest saddle for a stage, unless that fails. "], "molecules": {"Ga(CH3)3": {"spin": "singlet", "reacting_bonds": ["Ga–C 1.97 Å, order 1.03"], "charges_e": ["Ga +0.52"], "dipole_D": 0.0, "symmetry_number": 6}, "SiHCl3": {"spin": "singlet", "reacting_bonds": ["H–Si 1.47 Å, order 0.94"], "dipole_D": 0.83, "symmetry_number": 3}, "Ga(SiCl3)(CH3)2": {"spin": "singlet", "reacting_bonds": ["Ga–Si 2.40 Å, order 0.82"], "charges_e": ["Ga +0.44"], "dipole_D": 3.18, "symmetry_number": 2}, "CH4": {"spin": "singlet", "reacting_bonds": ["H–C 1.10 Å, order 1.00"], "dipole_D": 0.0, "symmetry_number": 12}}, "reaction_enthalpy_at_298_K_kJ_mol": {"ωB97M-V": -35.3, "PW6B95-D3(BJ)": -44.5, "PBE0-D3(BJ)": -46.3, "r²SCAN-D4": -41.3, "CCSD(T)": -33.0, "range": "13.3 kJ/mol, 33% of their mean size", "signs": "agree"}, "of_which_zero_point_kJ_mol": 3.6, "reaction_entropy_at_298_K_J_mol_K": -10.3, "ωB97M-V_reaction_free_energy_at_1_bar_kJ_mol": {"100 °C": -30.7, "200 °C": -28.6, "300 °C": -26.3, "400 °C": -23.8}, "paths": [{"whole_spin": "singlet", "tries": 128, "path": "The lowest found. A lower one may exist.", "stages": [{"imaginary_mode_cm-1": "1342i", "enthalpy_over_the_free_reactants_at_298_K_kJ_mol": {"ωB97M-V": 134.5, "PW6B95-D3(BJ)": 122.3, "PBE0-D3(BJ)": 106.2, "r²SCAN-D4": 103.7, "CCSD(T)": 132.4, "range": "30.8 kJ/mol, 26% of their mean size", "signs": "agree"}, "of_which_zero_point_kJ_mol": 0.2, "entropy_at_298_K_J_mol_K": -161.6, "parting": ["Ga–C 2.16 Å, order 0.62", "H–Si 1.82 Å, order 0.41"], "forming": ["Ga–Si 2.66 Å, order 0.35", "H–C 1.53 Å, order 0.32"], "other_bonds_between_the_two": ["Ga–H 1.69 Å, order 0.25"], "charge_on_the_first_reactants_atoms_e": 0.09, "structure_Å": "Ga 0.00 0.00 0.00; C 0.77 -1.79 -0.08; H 1.84 -1.74 -0.34; H 0.26 -2.41 -0.83; H 0.69 -2.29 0.90; C -1.78 0.80 0.02; H -2.44 0.31 -0.71; H -2.24 0.71 1.02; H -1.72 1.87 -0.23; C 1.38 1.32 1.02; H 2.46 1.12 0.94; H 1.19 2.40 0.99; H 1.05 0.96 2.01; Cl 0.50 2.95 -2.76; Si 0.92 0.99 -2.29; H 1.15 1.15 -0.49; Cl -0.30 -0.17 -3.47; Cl 2.85 0.61 -2.86"}]}], "rates": {"°C": [100, 200, 300, 400], "log10_rate_constant_cm3_per_molecule_and_s": {"ωB97M-V": [-33.1, -29.3, -26.7, -24.9], "PW6B95-D3(BJ)": [-31.4, -28.0, -25.6, -23.9], "PBE0-D3(BJ)": [-29.2, -26.2, -24.1, -22.7], "r²SCAN-D4": [-28.8, -25.9, -23.9, -22.5], "CCSD(T)": [-32.8, -29.1, -26.5, -24.7], "range": [4.3, 3.4, 2.8, 2.4]}, "ωB97M-V_log10_chance_per_collision": [-23.6, -19.8, -17.3, -15.5], "ωB97M-V_limited_at_300_°C_by": "a saddle", "ωB97M-V_tunnelling_factor_at_the_highest_saddle": [4.2, 2.2, 1.7, 1.5]}, "run_times": ["search over shapes, conformers and spins, with the learned potential OrbMol-v2, 4 runs (5 to 13 atoms): 9 to 22 s each on 4 vCPUs (AMD EPYC, Intel Xeon).", "ωB97X-D3(BJ) relaxations and vibrations, and single points in four functionals, in PySCF, 2 runs (5 to 13 atoms): 15 to 341 s each on 4 vCPUs (AMD EPYC, Intel Xeon).", "ωB97X-D3(BJ) relaxations and vibrations, and single points in four functionals, in PySCF, 2 runs (5 to 13 atoms): 83 to 821 s each on 8 vCPUs (AMD EPYC, Intel Xeon).", "search for a reaction's path, with the learned potential OrbMol-v2, 2 runs (18 atoms): 536 to 556 s each on 16 vCPUs (AMD EPYC).", "ωB97X-D3(BJ) saddle search and vibrations, and single points in four functionals, in PySCF (18 atoms): 1,608 s on 8 vCPUs (AMD EPYC).", "CCSD(T) in a triple-zeta basis, and MP2 in that and a quadruple-zeta one, in PySCF (18 atoms): 3,973 s on 32 vCPUs (AMD EPYC).", "CCSD(T) in a triple-zeta basis, and MP2 in that and a quadruple-zeta one, in PySCF (13 atoms): 567 s on 8 vCPUs (Intel Xeon).", "CCSD(T) in a triple-zeta basis, and MP2 in that and a quadruple-zeta one, in PySCF, 2 runs (5 atoms): 7 to 143 s each on 4 vCPUs (AMD EPYC).", "CCSD(T) in a triple-zeta basis, and MP2 in that and a quadruple-zeta one, in PySCF (13 atoms): 3,459 s on 16 vCPUs (AMD EPYC)."]}